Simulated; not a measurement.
{"property": "ideal shear strength", "host": "CdS", "host_structure": "wurtzite", "load": "shear on (0 0 0 1) along [1 -1 0 0]", "series": ["Ideal strengths of wurtzite CdS", "The ideal strength of wurtzite crystals in shear on (0 0 0 1) along [1 -1 0 0]"], "definition": "The crystal's (0 0 0 1) planes, whose normal is z, are sheared evenly towards [1 -1 0 0], which is x, with its atoms and the other five stresses relaxed. The ideal strength is the first peak of the true stress against the engineering strain, along a path that keeps the cell's periodicity and the symmetry that the load leaves. It is an upper bound for a crystal with no defects, and real ones usually fail far below it.", "method": "r²SCAN, PBEsol and RPBE each relaxed the crystal and followed its own path, in VASP 6.6.1 (a patched build), in a cell of 4 atoms with 1,152 k-points and Gaussian smearing of 0.1 eV. All values are from plane waves to 600 eV and the PAW datasets Cd_GW and S_h. Stresses were corrected for the basis's Pulay stress. An optimiser of ours relaxed whatever the load's symmetry leaves free, until what was left should change the stress by about 1% or 0.02 GPa, though a point, even the peak, can be some 6% high where the crystal is about to give way. The highest point was then nudged, within that symmetry, and relaxed again more tightly. A fall of under 2% or 0.03 GPa isn't counted as a peak. The peak is the highest calculated point, so its strain can be off by half a step, and its stress can be about 2% low. HSE06 is a single point at r²SCAN's peak, on 81 k-points. Its stress is the slope of its energy along that path, with r²SCAN's change to the finer mesh added, so it only estimates its own peak. The runs had no spin. r²SCAN's path was tested near its highest stress, and further back if it was unstable there. The test took the phonons by finite displacements (Phonopy), at the 8 wavevectors of a supercell of 32 atoms with 30 k-points, and long waves in every direction from the elastic constants under that stress. It misses instabilities at other wavevectors, and any that has healed by that strain. Wavevectors are in the conventional cell's reciprocal vectors. Gaps are those on the k-mesh. There is no spin–orbit coupling, zero-point motion or temperature.", "known_errors": "On the cases calculated so far, the main method missed its check against published measurements, most of them taken from abstracts or at second hand: a crystal's lowest limit in shear differed from the stress at an indenter's first pop-in by 38% (1.9 GPa) at the median of 22 crystals, and was the higher in 12, and the order was right in 83% of the pairs whose measurements differ by over 30%. In a sample of cases, a finer k-mesh with less smearing moved most peaks by under 1%, but several metals' by up to 7%. Where a curve pauses, the mesh can also decide whether that pause counts as the first peak, and so change the value severalfold. Single points in a second code, our DFT code, on the same structures gave most peak stresses within 2%, and all over 1 GPa within 6%. Where PBEsol's peak was estimated in the same way as HSE06's, as a test, it missed that functional's own by 1% at the median, but by over 10% in a few cases.", "peak_stress_GPa": {"r2SCAN": 2.73, "PBEsol": 2.71, "RPBE": 3.23, "HSE06": 3.33}, "agreement": "The methods span 0.62 GPa, or 21% of their mean size.", "strain_at_the_peak_percent": {"r2SCAN": 28.0, "PBEsol": 28.0, "RPBE": 31.5}, "how_the_path_ends": {"r2SCAN, PBEsol and RPBE": "The stress passes through a smooth peak."}, "earlier_instability": "In r²SCAN no tested phonon or long wave is clearly unstable at a strain of 24.5%, where the stress is 97% of its highest.", "peak_stress_over_modulus_under_this_load_r2SCAN": 0.184, "unstrained_crystal": {"space_group": "P6_3mc (186)", "conventional_cell_to_which_the_indices_refer": {"r2SCAN": {"a_ang": 4.162, "c_ang": 6.763, "gamma": 120.0}, "PBEsol": {"a_ang": 4.124, "c_ang": 6.712, "gamma": 120.0}, "RPBE": {"a_ang": 4.254, "c_ang": 6.921, "gamma": 120.0}}, "modulus_under_this_load_from_the_elastic_constants_r2SCAN_GPa": 14.9, "the_same_from_a_parabola_through_the_path's_first_three_points_r2SCAN_GPa": 14.9, "structure_r2SCAN": {"cell_ang": [[3.604, 2.081, 0.0], [-3.604, 2.081, 0.0], [0.0, 0.0, 6.763]], "atoms_ang": ["Cd -1.201 2.081 0.000", "Cd 1.201 2.081 3.382", "S -1.201 2.081 2.549", "S 1.201 2.081 5.931"]}}, "path_r2SCAN": {"columns": ["strain_percent", "stress_GPa", "energy_meV_per_atom", "volume_change_percent", "strain_along_z_percent", "the_Cd–S_bond_that_stretches_most_ang", "gap_eV"], "rows": ["0.0 | 0.0 | 0.0 | 0.0 | 0.0 | 2.549 | 1.62", "1.4 | 0.21 | 0.2 | 0.0 | 0.0 | 2.549 | 1.61", "3.5 | 0.52 | 1.4 | -0.1 | 0.0 | 2.55 | 1.58", "7.0 | 1.02 | 5.7 | -0.2 | 0.0 | 2.552 | 1.51", "10.5 | 1.48 | 12.7 | -0.5 | 0.0 | 2.556 | 1.44", "14.0 | 1.89 | 22.2 | -0.9 | 0.0 | 2.564 | 1.38", "17.5 | 2.22 | 33.9 | -1.5 | -0.1 | 2.573 | 1.32", "21.0 | 2.47 | 47.3 | -2.3 | -0.2 | 2.587 | 1.27", "24.5 | 2.64 | 62.0 | -3.3 | -0.5 | 2.606 | 1.24", "28.0 | 2.73 | 77.3 | -4.4 | -0.8 | 2.632 | 1.2", "31.5 | 2.69 | 92.4 | -5.7 | -1.2 | 2.672 | 1.19", "35.0 | 2.43 | 105.9 | -6.9 | -1.4 | 2.749 | 1.18"]}, "tests_of_stability_r2SCAN": {"columns": ["strain_percent", "lowest_phonon", "stiffness_of_the_softest_long_wave_GPa"], "rows": ["24.5 | 0.58 THz at q = (0, 0, 0.5) | 3.2"]}, "path_PBEsol_strain_percent_and_stress_GPa": "0.0 0.0; 1.4 0.21; 3.5 0.53; 7.0 1.03; 10.5 1.51; 14.0 1.92; 17.5 2.27; 21.0 2.52; 24.5 2.67; 28.0 2.71; 29.8 2.67; 31.5 2.6", "path_RPBE_strain_percent_and_stress_GPa": "0.0 0.0; 1.4 0.21; 3.5 0.53; 7.0 1.04; 10.5 1.52; 14.0 1.97; 17.5 2.36; 21.0 2.69; 24.5 2.96; 28.0 3.14; 31.5 3.23; 35.0 3.12", "at_the_highest_stress_r2SCAN": {"space_group": "Cm (8)", "stresses_xx_yy_zz_yz_xz_xy_GPa_tension_positive": [-0.01, 0.01, -0.01, 0.0, 2.73, 0.0], "bonds_in_the_cell_with_their_lengths_unstrained_and_here_ang": ["1 Cd–S: 2.55 to 2.63", "1 Cd–S: 2.54 to 2.58", "1 Cd–S: 2.54 to 2.57", "2 Cd–S: 2.54 to 2.56", "1 Cd–S: 2.55 to 2.55", "2 Cd–S: 2.54 to 2.52"], "structure": {"cell_ang": [[3.413, 2.118, 0.0], [-3.413, 2.118, 0.0], [1.894, 0.0, 6.706]], "atoms_ang": ["Cd -1.133 2.118 0.041", "Cd 1.865 2.118 3.448", "S -0.538 2.118 2.517", "S 3.128 2.118 5.757"]}}, "gaps_there_on_HSE06's_mesh_eV": {"HSE06": 1.73, "r2SCAN": 1.2}, "run_times": ["r²SCAN relaxation of the crystal, in VASP (4 atoms): 217 s on 16 vCPUs (AMD EPYC).", "r²SCAN relaxations along the path, in VASP, 2 runs (4 atoms): 1,077 to 1,283 s each on 16 vCPUs (AMD EPYC).", "HSE06 single point at the peak, in VASP (4 atoms): 410 s on 32 vCPUs (AMD EPYC).", "r²SCAN single point at the peak, in VASP (4 atoms): 27 s on 16 vCPUs (AMD EPYC).", "r²SCAN phonons and stiffness of the unstrained crystal, in VASP (32 atoms): 2,111 s on 32 vCPUs (AMD EPYC).", "r²SCAN phonons and stiffness of the strained crystal, in VASP (32 atoms): 4,708 s on 32 vCPUs (AMD EPYC).", "PBEsol relaxation of the crystal, in VASP (4 atoms): 63 s on 16 vCPUs (AMD EPYC).", "PBEsol relaxations along the path, in VASP (4 atoms): 819 s on 16 vCPUs (AMD EPYC).", "RPBE relaxation of the crystal, in VASP (4 atoms): 81 s on 16 vCPUs (AMD EPYC).", "RPBE relaxations along the path, in VASP (4 atoms): 890 s on 16 vCPUs (AMD EPYC)."]}